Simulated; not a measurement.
{"series": "The 180° wall on (10-10), the zigzag inversion boundary IDB*, in AlN with about 8% of its Al replaced, in arrangement 1", "what_changes": "the guests", "about": "These values are gathered from the members' own records, and the series may have further members that aren't given here. A pair of members is compared in the methods that have both. The methods disagree on it if two put it in opposite orders, each by more than any stated margin, and it's otherwise too close to tell if one is within that margin. Signs are counted likewise. A percentage is null where the mean size is within the margin. Agreement between methods doesn't show that they're right.", "quantities": [{"quantity": "the wall's energy, in mJ/m²", "methods_and_checks": ["Plane-wave PAW DFT at 0 K in the DFT code. The structures are r²SCAN+rVV10's, and the other methods are single points on those, scaled to their own lattices. No directly measured wall energy was found to check these against."], "members": [{"member": "B", "r²SCAN+rVV10": 244.0, "r²SCAN": 231.0, "PBEsol": 242.0, "LDA": 256.0, "HSE06": 234.0}, {"member": "Ca and Hf in the ratio 1:1", "r²SCAN+rVV10": 215.0, "r²SCAN": 204.0, "PBEsol": 210.0, "LDA": 221.0, "HSE06": 205.0}, {"member": "Ca and Si in the ratio 1:1", "r²SCAN+rVV10": 233.0, "r²SCAN": 221.0, "PBEsol": 228.0, "LDA": 241.0, "HSE06": 224.0}, {"member": "Ga", "r²SCAN+rVV10": 263.0, "r²SCAN": 251.0, "PBEsol": 258.0, "LDA": 272.0, "HSE06": 253.0}, {"member": "Gd", "r²SCAN+rVV10": 189.0, "r²SCAN": 179.0, "PBEsol": 184.0, "LDA": 195.0, "HSE06": 177.0}, {"member": "In", "r²SCAN+rVV10": 245.0, "r²SCAN": 234.0, "PBEsol": 240.0, "LDA": 255.0, "HSE06": 236.0}, {"member": "La", "r²SCAN+rVV10": 167.0, "r²SCAN": 157.0, "PBEsol": 160.0, "LDA": 170.0, "HSE06": 156.0}, {"member": "Lu", "r²SCAN+rVV10": 207.0, "r²SCAN": 197.0, "PBEsol": 202.0, "LDA": 214.0, "HSE06": 194.0}, {"member": "Mg and Hf in the ratio 1:1", "r²SCAN+rVV10": 232.0, "r²SCAN": 221.0, "PBEsol": 226.0, "LDA": 238.0, "HSE06": 222.0}, {"member": "Mg and Ta in the ratio 2:1", "r²SCAN+rVV10": 238.0, "r²SCAN": 227.0, "PBEsol": 232.0, "LDA": 244.0, "HSE06": 229.0}, {"member": "Mg and Ti in the ratio 1:1", "r²SCAN+rVV10": 235.0, "r²SCAN": 224.0, "PBEsol": 229.0, "LDA": 241.0, "HSE06": 226.0}, {"member": "Mg and Zr in the ratio 1:1", "r²SCAN+rVV10": 229.0, "r²SCAN": 218.0, "PBEsol": 223.0, "LDA": 235.0, "HSE06": 219.0}, {"member": "Sc", "r²SCAN+rVV10": 214.0, "r²SCAN": 204.0, "PBEsol": 209.0, "LDA": 220.0, "HSE06": 205.0}, {"member": "Sc and B in the ratio 1:1", "r²SCAN+rVV10": 242.0, "r²SCAN": 230.0, "PBEsol": 237.0, "LDA": 249.0, "HSE06": 232.0}, {"member": "Sc and Y in the ratio 1:1", "r²SCAN+rVV10": 220.0, "r²SCAN": 209.0, "PBEsol": 214.0, "LDA": 226.0, "HSE06": 210.0}, {"member": "Y", "r²SCAN+rVV10": 185.0, "r²SCAN": 175.0, "PBEsol": 181.0, "LDA": 191.0, "HSE06": 175.0}, {"member": "Y and B in the ratio 1:1", "r²SCAN+rVV10": 234.0, "r²SCAN": 222.0, "PBEsol": 229.0, "LDA": 242.0, "HSE06": 224.0}, {"member": "Yb", "r²SCAN+rVV10": 201.0, "r²SCAN": 191.0, "PBEsol": 196.0, "LDA": 207.0, "HSE06": 189.0}, {"member": "Zn and Hf in the ratio 1:1", "r²SCAN+rVV10": 234.0, "r²SCAN": 223.0, "PBEsol": 229.0, "LDA": 241.0, "HSE06": 224.0}, {"member": "Zn and Ti in the ratio 1:1", "r²SCAN+rVV10": 237.0, "r²SCAN": 225.0, "PBEsol": 231.0, "LDA": 243.0, "HSE06": 227.0}], "agreement": {"margin": 10.0, "all methods": {"on_each_member's_sign": {"agree": 20, "disagree": 0}, "on_each_pair's_order": {"agree": 134, "disagree": 0, "too_close_to_tell": 56}}, "r²SCAN against r²SCAN+rVV10": {"on_each_member's_sign": {"agree": 20, "disagree": 0}, "on_each_pair's_order": {"agree": 134, "disagree": 0, "too_close_to_tell": 56}, "mean_difference": -11.1, "mean_absolute_difference_as_percent_of_the_mean_size": 5.0, "mean_absolute_difference_in_changes_between_members_as_percent_of_their_mean_size": 3.8}, "PBEsol against r²SCAN+rVV10": {"on_each_member's_sign": {"agree": 20, "disagree": 0}, "on_each_pair's_order": {"agree": 136, "disagree": 0, "too_close_to_tell": 54}, "mean_difference": -5.2, "mean_absolute_difference_as_percent_of_the_mean_size": 2.3, "mean_absolute_difference_in_changes_between_members_as_percent_of_their_mean_size": 3.7}, "LDA against r²SCAN+rVV10": {"on_each_member's_sign": {"agree": 20, "disagree": 0}, "on_each_pair's_order": {"agree": 136, "disagree": 0, "too_close_to_tell": 54}, "mean_difference": 6.85, "mean_absolute_difference_as_percent_of_the_mean_size": 3.1, "mean_absolute_difference_in_changes_between_members_as_percent_of_their_mean_size": 7.1}, "HSE06 against r²SCAN+rVV10": {"on_each_member's_sign": {"agree": 20, "disagree": 0}, "on_each_pair's_order": {"agree": 135, "disagree": 0, "too_close_to_tell": 55}, "mean_difference": -10.2, "mean_absolute_difference_as_percent_of_the_mean_size": 4.5, "mean_absolute_difference_in_changes_between_members_as_percent_of_their_mean_size": 4.2}}}, {"quantity": "the mean barrier to one step of the wall, in mJ/m²", "methods_and_checks": ["Plane-wave PAW DFT at 0 K in the DFT code. The structures are r²SCAN+rVV10's, and the other methods are single points on those, scaled to their own lattices. These barriers are for a periodic cell, and none has been checked against a measurement. In AlN eight defects' effects on one changed by 100% of their mean size, on average, in a cell of twice the area. The wall was held flat, so that all the rows of atoms in one plane reverse together. A wall that moves row by row meets lower barriers."], "members": [{"member": "B", "r²SCAN+rVV10": 513.0, "r²SCAN": 511.0, "PBEsol": 471.0, "LDA": 497.0, "HSE06": 507.0}, {"member": "Ca and Hf in the ratio 1:1", "r²SCAN+rVV10": 488.0, "r²SCAN": 487.0, "PBEsol": 446.0, "LDA": 468.0, "HSE06": 484.0}, {"member": "Ca and Si in the ratio 1:1", "r²SCAN+rVV10": 541.0, "r²SCAN": 541.0, "PBEsol": 496.0, "LDA": 520.0, "HSE06": 538.0}, {"member": "Ga", "r²SCAN+rVV10": 557.0, "r²SCAN": 556.0, "PBEsol": 511.0, "LDA": 539.0, "HSE06": 552.0}, {"member": "Gd", "r²SCAN+rVV10": 540.0, "r²SCAN": 539.0, "PBEsol": 490.0, "LDA": 515.0, "HSE06": 536.0}, {"member": "In", "r²SCAN+rVV10": 584.0, "r²SCAN": 583.0, "PBEsol": 536.0, "LDA": 564.0, "HSE06": 578.0}, {"member": "La", "r²SCAN+rVV10": 562.0, "r²SCAN": 561.0, "PBEsol": 510.0, "LDA": 537.0, "HSE06": 558.0}, {"member": "Lu", "r²SCAN+rVV10": 526.0, "r²SCAN": 526.0, "PBEsol": 478.0, "LDA": 502.0, "HSE06": 524.0}, {"member": "Mg and Hf in the ratio 1:1", "r²SCAN+rVV10": 482.0, "r²SCAN": 481.0, "PBEsol": 442.0, "LDA": 465.0, "HSE06": 476.0}, {"member": "Mg and Ta in the ratio 2:1", "r²SCAN+rVV10": 528.0, "r²SCAN": 528.0, "PBEsol": 485.0, "LDA": 508.0, "HSE06": 522.0}, {"member": "Mg and Ti in the ratio 1:1", "r²SCAN+rVV10": 482.0, "r²SCAN": 481.0, "PBEsol": 442.0, "LDA": 464.0, "HSE06": 476.0}, {"member": "Mg and Zr in the ratio 1:1", "r²SCAN+rVV10": 479.0, "r²SCAN": 478.0, "PBEsol": 439.0, "LDA": 462.0, "HSE06": 472.0}, {"member": "Sc", "r²SCAN+rVV10": 512.0, "r²SCAN": 512.0, "PBEsol": 465.0, "LDA": 489.0, "HSE06": 507.0}, {"member": "Sc and B in the ratio 1:1", "r²SCAN+rVV10": 522.0, "r²SCAN": 521.0, "PBEsol": 478.0, "LDA": 504.0, "HSE06": 516.0}, {"member": "Sc and Y in the ratio 1:1", "r²SCAN+rVV10": 523.0, "r²SCAN": 522.0, "PBEsol": 478.0, "LDA": 503.0, "HSE06": 518.0}, {"member": "Y", "r²SCAN+rVV10": 530.0, "r²SCAN": 529.0, "PBEsol": 481.0, "LDA": 505.0, "HSE06": 524.0}, {"member": "Y and B in the ratio 1:1", "r²SCAN+rVV10": 524.0, "r²SCAN": 523.0, "PBEsol": 481.0, "LDA": 507.0, "HSE06": 519.0}, {"member": "Yb", "r²SCAN+rVV10": 527.0, "r²SCAN": 527.0, "PBEsol": 480.0, "LDA": 503.0, "HSE06": 524.0}, {"member": "Zn and Hf in the ratio 1:1", "r²SCAN+rVV10": 487.0, "r²SCAN": 486.0, "PBEsol": 446.0, "LDA": 470.0, "HSE06": 483.0}, {"member": "Zn and Ti in the ratio 1:1", "r²SCAN+rVV10": 490.0, "r²SCAN": 489.0, "PBEsol": 450.0, "LDA": 473.0, "HSE06": 485.0}], "agreement": {"margin": 10.0, "all methods": {"on_each_member's_sign": {"agree": 20, "disagree": 0}, "on_each_pair's_order": {"agree": 140, "disagree": 0, "too_close_to_tell": 50}}, "r²SCAN against r²SCAN+rVV10": {"on_each_member's_sign": {"agree": 20, "disagree": 0}, "on_each_pair's_order": {"agree": 147, "disagree": 0, "too_close_to_tell": 43}, "mean_difference": -0.8, "mean_absolute_difference_as_percent_of_the_mean_size": 0.2, "mean_absolute_difference_in_changes_between_members_as_percent_of_their_mean_size": 1.5}, "PBEsol against r²SCAN+rVV10": {"on_each_member's_sign": {"agree": 20, "disagree": 0}, "on_each_pair's_order": {"agree": 141, "disagree": 0, "too_close_to_tell": 49}, "mean_difference": -44.6, "mean_absolute_difference_as_percent_of_the_mean_size": 8.6, "mean_absolute_difference_in_changes_between_members_as_percent_of_their_mean_size": 12.9}, "LDA against r²SCAN+rVV10": {"on_each_member's_sign": {"agree": 20, "disagree": 0}, "on_each_pair's_order": {"agree": 142, "disagree": 0, "too_close_to_tell": 48}, "mean_difference": -20.1, "mean_absolute_difference_as_percent_of_the_mean_size": 3.9, "mean_absolute_difference_in_changes_between_members_as_percent_of_their_mean_size": 10.9}, "HSE06 against r²SCAN+rVV10": {"on_each_member's_sign": {"agree": 20, "disagree": 0}, "on_each_pair's_order": {"agree": 148, "disagree": 0, "too_close_to_tell": 42}, "mean_difference": -4.9, "mean_absolute_difference_as_percent_of_the_mean_size": 0.9, "mean_absolute_difference_in_changes_between_members_as_percent_of_their_mean_size": 4.4}}}]}